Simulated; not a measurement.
{"film": "amorphous In–Zn oxide (In:Zn = 1:5)", "defect": "an added N₂ molecule", "series": "N₂ molecules in amorphous In–Zn oxide (In:Zn = 1:5), from site to site", "method": "Plane-wave PAW DFT in our DFT code, at the one k-point (¼, ¼, ¼) and at the film's own fixed lattice. r²SCAN found the structures, with the middle of a smooth cutoff at 330 eV in the searches and then at 540 eV. HSE06, DD-PBE0 and HISS are single points at those structures, at 510 eV. DD-PBE0 has 1/ε∞ = 0.253 of exact exchange, by the film's calculated ε∞, and HISS is a double range-separated hybrid. An even number of electrons was relaxed without spin, and then tested for a lower magnetic state in r²SCAN, but not in the hybrids. \"HSE06, relaxed\" is no single point, but has each structure converged again in HSE06. At each charge DFT relaxed starting structures about the site. Where a first round of those gave a form of the wanted sort, with an even number of electrons, a learned potential proposed more. The lowest form of that sort was taken, which needn't be the lowest in the cell. Where hops were searched, it then settled, step by step, into any lower minimum that it reaches with its charge kept, either over less than 0.2 eV or, if that minimum is no hop away, by a way no higher than its lowest hop. The film wasn't annealed about it. Only whole, neutral N₂ was searched. The first starts lay within about 3.5 Å of the chosen O, and were followed wherever they relaxed to. No dispersion correction was added, which would lower a molecule's energy in the film. Its turning and rattling are treated as harmonic vibrations, which is crude in a wide void. A formation energy counts from the free molecule at rest. The edges are from a 2×2×2 mesh through Γ. Electrons that spread over more than a quarter of the atoms are the band's, and give no value. Atoms' charges and spins, lengths and harmonic wavenumbers are r²SCAN's, the last with all but the defect's own atoms held. A free energy adds the ideal gases, those atoms' modes and an O₂'s spin states, less the chosen O's three modes for each O of the film that those atoms include or replace, and no other change in the film's vibrations or edges. To see whether the glass itself had relaxed, each of r²SCAN's forms was undone and relaxed, which can miss a gain. A form one hop away wasn't, and may include one. It's the end of a hop that was recorded, and others may end lower. In, Ga and Zn count as bonded to O, F or N within 2.65, 2.35 and 2.5 Å, and to Cl within 0.35 more. Two anions are bonded within 2.1 Å, or 2.3 with Cl. A metal's count of O leaves out an added O₂. Its bond to O is broken or made if it passes that length by 0.15 Å on both sides. Coordinates are in Å from the middle of the defect's anions, or from the O that has most of a lone hole, as are a form's distances to the chosen site and to other forms. The film's change leaves out any atom that is added or taken out, with its bonds.", "film's_making": "The film is modelled by 6 cubic, periodic and stoichiometric cells of 150 atoms, with no surface and no hydrogen of their own. A learned potential cooled each from a melt, at 30 K/ps from 1,900 to 700 K, at no pressure. Most compositions were cooled more slowly, but those like this one then tend to crystallise. 2 more of this film's cells were dropped for beginning to crystallise. r²SCAN relaxed the cells to zero pressure, though a cube keeps a shear stress of about 1 GPa, and aged them: it put a vacancy (neutral, and +2) or a proton at each O, or a hydride beside each metal atom, relaxed, undid that and relaxed again, and kept any form that was over 0.04 eV lower with no O–O or metal–metal bond. A wider search can still find lower ones. A sputtered or ALD film isn't made so, and its structure may differ.", "known_errors": "At 30 sites of ten such defects in three compositions, r²SCAN's search was repeated with up to twice the starts and other random shakes. Of their 55 forms, 51 kept their energy within 0.05 eV. The other four differed by 0.3 to 0.5 eV (20 to 35% of r²SCAN's mean gap), two each way, so a search can miss a lower form. In cells four times as large, relaxed again in r²SCAN at the lower cutoff and with no new search, 55 formation energies moved by 0.13 eV, and 39 levels by 0.12 (root mean squares; both about 9% of that gap). Those of charged added O, of two holes and of two trapped electrons moved by up to 0.5. At the same structures, 16 r²SCAN levels differed in VASP by 0.04 eV, and 47 formation energies by 0.08 (root mean squares; 3 and 6% of that gap).", "lab_check": "No energy or level of this defect in an amorphous film was compared with a measurement, so those and their trends with composition are unchecked.", "cell": {"atoms": "In12 Zn60 O78", "side_Å": 12.31, "film's_density_g/cm³": 5.92}, "site": "cell 1, site 123, an O that was chosen beside its cell's widest void", "cell's_gap_eV": {"r²SCAN": 0.92, "HSE06": 2.04, "DD-PBE0": 2.76, "HISS": 2.92, "HSE06, relaxed": 2.07}, "charges": [{"charge": "0", "starting_structures": "27", "it_is": "an N₂ molecule", "bonds": ["N–N at 1.096 Å"], "its_anions": [{"atom": "N", "its_metals_(and_how_many_O_each_has)": "none", "Bader_charge_e": 0.03}, {"atom": "N", "its_metals_(and_how_many_O_each_has)": "Zn at 2.23 Å (3 O)", "Bader_charge_e": -0.13}], "from_the_chosen_site_Å": 2.25, "film's_change": {"furthest_move": "O by 1.91 Å", "move_over_0.5_Å": "2 O and 1 Zn", "bonds_broken": "1 Zn–O", "bonds_made": "2 Zn–O"}, "atoms_within_3.5_Å_xyz": "N 0.37 0.04 -0.40; N -0.37 -0.04 0.40; Zn -0.92 -1.67 1.83; O -1.56 -1.05 -1.87; O 2.28 0.81 1.16; Zn 0.16 -1.68 -2.52; In -1.30 2.77 0.48; O -0.13 2.23 2.26; Zn 3.23 -0.22 -0.11; O -2.54 1.87 -1.04; O -1.86 -2.76 0.57; Zn 1.49 1.09 2.83; Zn -2.93 -1.63 -0.61; O 0.66 -2.73 1.95; O 0.46 3.41 -0.46", "its_own_atoms'_wavenumbers_cm⁻¹": [2353, 224, 170, 164, 111, 92], "formation_energy_eV": {"r²SCAN": 0.86, "HSE06": 1.21, "DD-PBE0": 1.18, "HISS": 0.92, "HSE06, relaxed": 1.19}, "to_add_for_a_free_energy_eV": {"against": "1 bar of N₂"}}], "notes": ["At charge 0, this is the form into which it settled while its hops were searched, 0.11 eV under the first search's lowest in r²SCAN.", "At charge 0, the film doesn't go back once the defect is undone, but in r²SCAN stays 0.21 eV over where it began."], "note_on_the_runs": "A run of rough relaxations has up to four, with the time of all and the steps of the longest.", "run_times": ["rough r²SCAN relaxations of a search, in our DFT code, 9 runs (150 to 152 atoms): 81 to 852 s each on 4 vCPUs (AMD EPYC, AMD EPYC 9755, Intel Xeon).", "relaxations with a learned potential, and not DFT (152 atoms): 6 s on one shared H100.", "r²SCAN relaxation and single point, in our DFT code, 3 runs (150 to 152 atoms): 184 to 494 s each on 8 vCPUs (AMD EPYC 9755, Intel Xeon, Intel Xeon 6975P-C).", "single points in HSE06, DD-PBE0, HISS, with the search for lower states, in our DFT code, 2 runs (152 atoms): 44 to 62 s each on one H100.", "HSE06 relaxation and single point, in our DFT code, 2 runs (152 atoms): 23 to 25 s each on one H100.", "r²SCAN force constants by finite differences, in our DFT code, 3 runs (150 to 152 atoms): 487 to 870 s each on 8 vCPUs (AMD EPYC 9755, Intel Xeon).", "the molecule N₂ in each method, with its modes, in our DFT code (2 atoms): 181 s on 8 vCPUs (AMD EPYC).", "rough r²SCAN relaxations of a search, in our DFT code (150 atoms): 7 s on one H200.", "r²SCAN relaxation and single point, in our DFT code (150 atoms): 10 s on one H200.", "single points in HSE06, DD-PBE0, HISS, with the search for lower states, in our DFT code (150 atoms): 33 s on one H200.", "HSE06 relaxation and single point, in our DFT code (150 atoms): 16 s on one H200.", "single points in r²SCAN, HSE06, DD-PBE0, HISS, with the search for lower states, in our DFT code (150 atoms): 91 s on one H200.", "single points in HSE06, with the search for lower states, in our DFT code (150 atoms): 30 s on one H200."]}